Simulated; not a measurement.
{"property": "how strain changes a point defect's energies", "host": "α-quartz", "formula": "SiO2", "defect": "B on a site of Si paired with a vacancy of O", "symbol": "B_Si–v_O", "method": "Plane-wave PAW DFT, in a supercell of 144 sites with one k-point away from Γ, Gaussian smearing of 0.01 eV and no symmetry, at 0 K and without vibrations, dispersion or spin–orbit coupling. Each charge starts from its own lowest site, structure and spin, which a search of many sites, rebonded shapes and random moves had found in r²SCAN and HSE06, without strain and with an older build. HSE06 relaxed the atoms to 0.005 eV/Å without strain, and to 0.01 at each strain of the series. DD-r²SCAN and r²SCAN each moved the atoms again, without strain. Each method has its own lattice and elastic constants, and its cutoff's middle is 510 eV in HSE06, 570 eV in DD-r²SCAN and 570 eV in r²SCAN. DD-r²SCAN is a dielectric-dependent global hybrid on r²SCAN, whose 41.7% of exact exchange is the inverse of r²SCAN's optical permittivity. G₀W₀ gives only the slope of the host's gap, on r²SCAN's orbitals and lattice and among 4×4×2 k-points, and warned that its gap or screening isn't converged. Each relaxed cell was searched for lower electronic states, with an open shell's net spin held. A strained one starts from the unstrained structure and magnetic order, so another form may come lower under strain. Dipoles come from the stress less the perfect supercell's, averaged over the defect's own symmetry. Charged formation energies have Kumagai and Oba's correction, with r²SCAN's static permittivity and its slope in the strain. Their dipoles take the band edge's own slope, in place of the program's estimated offset.", "known_error": "Against measurements, and as a share of their mean size, HSE06 missed the volumes of 12 dopants in Si, Ge, GaAs and diamond by 20% on average, the pressure shifts of 16 levels in Si, Ge, GaAs and InP by 19%, and the traceless dipoles of 6 defects in Si and diamond by 26%, with every clear sign right. Most of those levels' shifts are largely the band's own. No other host was checked, and so no oxide or nitride.", "definitions": "Strain and stress are positive in tension. The conventional cell's a lies along x and its b in the plane of x and y, and tensors are listed as xx, yy, zz, yz, xz and xy. The elastic dipole is minus the formation energy's slope in the strain, with the atoms' chemical potentials fixed. The relaxation volume is that energy's slope in the pressure, where 1 Å³ is 6.24 meV/GPa. It's the crystal's change of volume at a fixed number of sites. An atom's listed neighbours are only its nearest, and may leave out bonds that are over about a tenth longer. So these volumes and the series leave out the new site that a vacancy's atom may take elsewhere, which its formation volume and enthalpy would include. A charged defect's values depend on where its electrons go, and have the Fermi level tied to the valence band's top unless they name the conduction band. Where a strain splits either edge, dipoles and slopes take its mean, while the series takes the highest valence state and the lowest conduction one. Under biaxial strain the crystal is a film on the named plane with a free face, and under uniaxial stress a bar along the named direction with free sides, both by linear elasticity. Slopes are for the printed orientation under each equivalent plane or direction. The series takes at each sign the one that lowers the energy most, as if the defect could turn. Each charge is oriented and turned by itself, so the difference of two charges' printed slopes needn't be a level's. The values hold only for the printed form and its copies under the host's symmetry. Any form on an unlike site or along an unlike bond wasn't strained, though it can lie close in energy and have slopes of the other sign.", "notes": ["In this host relaxation volumes, and the slopes that follow from them, can depend on the supercell's size. In r²SCAN a larger supercell changed 5 of 14 tested states' relaxation volumes in this host by 12 to 26%.", "A charged state's volume from the pressure series' energies is rough in this host. A level that involves a strongly relaxed state can depend on the cell. ", "At the charge -1: In the search this pair lay above its separated parts at every Fermi level, so it isn't bound, and would last only while they can't move.", "All the methods share a supercell and k-point that needn't have the host's symmetry. Where an unpaired electron has nearly equal orbitals to choose from, that can pick one or turn the dipole."], "host_crystal": {"space_group": "P3_221", "a_b_c_Å": {"HSE06": [4.982, 4.982, 5.467], "DD-r²SCAN": [4.904, 4.904, 5.392], "r²SCAN": [4.919, 4.919, 5.416]}, "volume_per_atom_Å3": {"HSE06": 13.06, "DD-r²SCAN": 12.48, "r²SCAN": 12.61}, "bulk_modulus_GPa": {"HSE06": 32, "DD-r²SCAN": 36, "r²SCAN": 38}, "elastic_constants_in_HSE06_GPa": {"C11": 87, "C12": -3, "C13": 7, "C14": 20, "C24": -20, "C33": 94, "C44": 55, "C56": 20, "C66": 45}, "band_gap_eV": {"HSE06": 7.7, "DD-r²SCAN": 10.63, "r²SCAN": 6.61}, "gap_under_pressure_meV_per_GPa": {"HSE06": 105.0, "DD-r²SCAN": 129.0, "r²SCAN": 93.1, "G₀W₀": 77.2}, "dipole_to_add_per_unit_charge_for_the_conduction_band_in_HSE06_eV": [3.5, 3.5, 3.0, 0.0, 0.0, 0.0]}, "states": [{"charge": 1, "net_spin_μB": 0, "structure_in_HSE06": {"point_group_within_0.1_Å": "1", "in_words": "One B has 3 O at 1.35 to 1.37 Å, and lies 0.68 Å from a site of Si, which in the perfect crystal has 4 neighbours at a mean 1.61 Å. One Si lies between the sites, with 3 O at 1.58 to 1.60 Å and 1 O at 1.81 Å. A site of O, which in the perfect crystal has 2 neighbours at a mean 1.61 Å, is empty, with 1 B at 2.28 Å from its middle. A site of Si, which in the perfect crystal has 4 neighbours at a mean 1.61 Å, is empty, with 3 O at 1.77 to 1.86 Å from its middle. The host's other largest moves are O by 0.54 Å, O by 0.53 Å, O by 0.50 Å and O by 0.49 Å.", "nearest_atoms_Å": ["B 1.15 -1.99 1.52", "Si -1.24 1.35 -1.52", "O -0.03 -1.82 2.17", "O 2.31 -1.59 2.11", "O 1.17 -2.54 0.27", "O -1.59 1.96 -0.10", "O 0.27 1.60 -1.97", "O -1.61 -0.18 -1.64", "O -2.20 2.32 -2.73", "O -2.28 4.10 -4.71"]}, "Bader_charges_and_volumes_in_HSE06": "B +2.45 e and 1.6 Å³; Si +3.33 e and 2.9 Å³; the perfect host's O -1.68 e and 18.2 Å³; the perfect host's Si +3.35 e and 2.7 Å³", "elastic_dipole_eV": {"HSE06": [-7.3, 3.2, -3.7, 0.1, -1.2, 0.2], "DD-r²SCAN": [-7.1, 3.6, -3.2, 0.6, -0.7, 1.1], "r²SCAN": [-6.6, 3.4, -2.8, 0.8, -0.4, 1.3]}, "relaxation_volume_Å3": {"HSE06": -12.6, "DD-r²SCAN": -9.6, "r²SCAN": -8.2}, "relaxation_volume_with_the_Fermi_level_at_the_conduction_band_Å3": {"HSE06": 4.2, "DD-r²SCAN": 11.1, "r²SCAN": 6.7}, "slopes_of_the_formation_energy": {"meV_per_%_of_biaxial_strain": {"(0 0 1)": {"HSE06": 35, "DD-r²SCAN": 30, "r²SCAN": 26}}, "meV_per_%_of_strain_under_uniaxial_stress": {"[1 0 0]": {"HSE06": 72, "DD-r²SCAN": 77, "r²SCAN": 72}, "[1 1 0]": {"HSE06": -16, "DD-r²SCAN": -32, "r²SCAN": -34}, "[0 1 0]": {"HSE06": -5, "DD-r²SCAN": -6, "r²SCAN": -6}}}}, {"charge": 0, "net_spin_μB": 1, "structure_in_HSE06": {"point_group_within_0.04_Å": "1", "in_words": "One B has 3 O at 1.36 to 1.37 Å, and lies 0.59 Å from a site of Si, which in the perfect crystal has 4 neighbours at a mean 1.61 Å. A site of O, which in the perfect crystal has 2 neighbours at a mean 1.61 Å, is empty, with 1 Si at 1.62 Å and 1 B at 2.21 Å from its middle. The largest moments, in μB, are 0.67 on Si.", "nearest_atoms_Å": ["B 0.71 0.33 -0.79", "O 1.58 0.43 0.25", "O 0.57 -0.81 -1.53", "O -0.04 1.43 -1.09", "Si -2.21 -0.03 1.43"]}, "Bader_charges_and_volumes_in_HSE06": "B +2.45 e and 1.5 Å³", "elastic_dipole_eV": {"HSE06": [-1.0, -3.0, -1.4, -0.7, -1.9, 0.8], "DD-r²SCAN": [-1.6, -2.7, -1.4, -0.8, -1.7, 0.7], "r²SCAN": [-1.8, -2.4, -1.4, -0.9, -1.5, 0.6]}, "relaxation_volume_Å3": {"HSE06": -9.1, "DD-r²SCAN": -8.7, "r²SCAN": -8.0}, "slopes_of_the_formation_energy": {"meV_per_%_of_biaxial_strain": {"(0 0 1)": {"HSE06": 38, "DD-r²SCAN": 41, "r²SCAN": 39}}, "meV_per_%_of_strain_under_uniaxial_stress": {"[1 0 0]": {"HSE06": 5, "DD-r²SCAN": 8, "r²SCAN": 9}, "[1 1 0]": {"HSE06": 11, "DD-r²SCAN": 9, "r²SCAN": 8}, "[0 1 0]": {"HSE06": 38, "DD-r²SCAN": 35, "r²SCAN": 31}}}}, {"charge": -1, "net_spin_μB": 0, "structure_in_HSE06": {"point_group_within_0.1_Å": "1", "in_words": "One B has 3 O at 1.45 to 1.47 Å, and lies 0.34 Å from a site of Si, which in the perfect crystal has 4 neighbours at a mean 1.61 Å. A site of O, which in the perfect crystal has 2 neighbours at a mean 1.61 Å, is empty, with 1 Si at 1.15 Å and 1 B at 1.29 Å from its middle. The host's other largest moves are O by 0.63 Å, Si by 0.47 Å, O by 0.45 Å and O by 0.36 Å.", "nearest_atoms_Å": ["B 0.36 0.20 -0.52", "Si -1.48 0.06 0.85", "O 1.52 0.40 0.33", "O 0.07 1.45 -1.22", "O 0.57 -0.89 -1.49", "O -1.45 1.26 2.02", "O 4.17 -0.11 0.23"]}, "Bader_charges_and_volumes_in_HSE06": "B +2.00 e and 3.4 Å³", "elastic_dipole_eV": {"HSE06": [-9.1, -0.1, -6.9, -1.9, 4.5, 2.5], "DD-r²SCAN": [-8.5, -0.3, -7.2, -2.2, 5.0, 2.7], "r²SCAN": [-7.9, -0.6, -7.1, -2.1, 4.8, 2.6]}, "relaxation_volume_Å3": {"HSE06": -26.4, "DD-r²SCAN": -23.2, "r²SCAN": -21.1}, "relaxation_volume_with_the_Fermi_level_at_the_conduction_band_Å3": {"HSE06": -43.2, "DD-r²SCAN": -43.9, "r²SCAN": -36.0}, "slopes_of_the_formation_energy": {"meV_per_%_of_biaxial_strain": {"(0 0 1)": {"HSE06": 82, "DD-r²SCAN": 77, "r²SCAN": 69}}, "meV_per_%_of_strain_under_uniaxial_stress": {"[1 0 0]": {"HSE06": 79, "DD-r²SCAN": 71, "r²SCAN": 63}, "[1 1 0]": {"HSE06": 11, "DD-r²SCAN": 5, "r²SCAN": 0}, "[0 1 0]": {"HSE06": 27, "DD-r²SCAN": 23, "r²SCAN": 23}}}}], "levels": [{"transition": "(+1/0)", "notes": ["These charges' lowest forms are different centres, on unlike sites, along unlike axes or with their parts exchanged. So this level and its shifts hold only if the defect can move from one to the other."], "above_the_valence_band_eV": {"HSE06": 4.69, "DD-r²SCAN": 6.41, "r²SCAN": 3.74}, "growth_of_its_distance_from_the_valence_band_meV_per_GPa": {"HSE06": 22, "DD-r²SCAN": 6, "r²SCAN": 1}, "growth_of_its_distance_from_the_conduction_band_meV_per_GPa": {"HSE06": 83, "DD-r²SCAN": 123, "r²SCAN": 92}}, {"transition": "(0/-1)", "above_the_valence_band_eV": {"HSE06": 5.34, "DD-r²SCAN": 7.23, "r²SCAN": 4.47}, "growth_of_its_distance_from_the_valence_band_meV_per_GPa": {"HSE06": -108, "DD-r²SCAN": -91, "r²SCAN": -82}, "growth_of_its_distance_from_the_conduction_band_meV_per_GPa": {"HSE06": 213, "DD-r²SCAN": 220, "r²SCAN": 175}}], "agreement_of_the_methods": "Each of the defect's volumes and slopes has 3 methods. Of the 20 that aren't close to zero, they differ on the sign of 1 (the uniaxial slope for the charge -1 on [1 1 0]), and their range is a median 22% of the largest size. They agree on the order of the charges' volumes.", "series_in_HSE06": {"hydrostatic_pressure": {"volume_change_%": [-1.5, 0.0, 1.5], "pressure_GPa": [0.52, 0.0, -0.45], "band_gap_eV": [7.754, 7.702, 7.649], "charge_+1": {"change_in_formation_energy_meV": [-37, 0, 42], "the_same_at_the_conduction_band_meV": [15, 0, -12], "mean_distance_from_B_to_its_3_nearest_O_Å": [1.361, 1.361, 1.361], "mean_distance_from_an_empty_site_of_O_to_its_neighbours_less_any_that_has_left_its_site_Å": [2.273, 2.284, 2.292]}, "charge_0": {"change_in_formation_energy_meV": [-29, 0, 28], "mean_distance_from_B_to_its_3_nearest_O_Å": [1.365, 1.365, 1.366], "mean_distance_from_an_empty_site_of_O_to_its_neighbours_Å": [1.904, 1.918, 1.932]}, "charge_-1": {"change_in_formation_energy_meV": [-77, 0, 74], "mean_distance_from_B_to_its_3_nearest_O_Å": [1.461, 1.462, 1.462], "mean_distance_from_an_empty_site_of_O_to_its_neighbours_Å": [1.227, 1.224, 1.225]}, "(+1/0)_between_different_centres_above_the_valence_band_eV": [4.703, 4.695, 4.681], "(0/-1)_above_the_valence_band_eV": [5.29, 5.337, 5.384]}, "biaxial_strain_on_(0 0 1)": {"strain_%": [-2.0, -1.0, 0.0, 1.0, 2.0], "stress_GPa": [-1.82, -0.88, 0.0, 0.78, 1.53], "volume_change_per_unit_strain": 1.85, "band_gap_eV": [7.834, 7.768, 7.702, 7.633, 7.55], "rise_of_the_valence_top_beyond_its_mean_slope_meV": [-1, -1, 0, 4, 21], "charge_+1": {"change_in_formation_energy_meV": [-77, -36, 0, 38, 96], "the_same_at_the_conduction_band_meV": [55, 30, 0, -31, -56], "mean_distance_from_B_to_its_3_nearest_O_Å": [1.361, 1.361, 1.361, 1.361, 1.363], "mean_distance_from_an_empty_site_of_O_to_its_neighbours_less_any_that_has_left_its_site_Å": [2.256, 2.269, 2.284, 2.296, 2.309]}, "charge_0": {"change_in_formation_energy_meV": [-93, -42, 0, 35, 64], "mean_distance_from_B_to_its_3_nearest_O_Å": [1.364, 1.364, 1.365, 1.366, 1.367], "mean_distance_from_an_empty_site_of_O_to_its_neighbours_Å": [1.89, 1.902, 1.918, 1.937, 1.96]}, "charge_-1": {"change_in_formation_energy_meV": [-157, -79, 0, 77, 156], "mean_distance_from_B_to_its_3_nearest_O_Å": [1.459, 1.461, 1.462, 1.462, 1.461], "mean_distance_from_an_empty_site_of_O_to_its_neighbours_Å": [1.238, 1.229, 1.224, 1.223, 1.234]}, "(+1/0)_between_different_centres_above_the_valence_band_eV": [4.679, 4.688, 4.695, 4.692, 4.662], "(0/-1)_above_the_valence_band_eV": [5.273, 5.301, 5.337, 5.379, 5.43]}, "uniaxial_stress_along_[1 0 0]_unless_another_is_named": {"strain_%": [-1.0, 0.0, 1.0], "stress_GPa": [-0.8, 0.0, 0.8], "volume_change_per_unit_strain": 0.89, "band_gap_eV": [7.733, 7.702, 7.657], "rise_of_the_valence_top_beyond_its_mean_slope_meV": [0, 0, 13], "charge_+1": {"direction": ["[1 0 0]", null, "[1 1 0]"], "change_in_formation_energy_meV": [-70, 0, 1], "the_same_at_the_conduction_band_meV": [-39, 0, -44], "mean_distance_from_B_to_its_3_nearest_O_Å": [1.361, 1.361, 1.361], "mean_distance_from_an_empty_site_of_O_to_its_neighbours_less_any_that_has_left_its_site_Å": [2.288, 2.284, 2.282]}, "charge_0": {"direction": ["[0 1 0]", null, "[1 0 0]"], "change_in_formation_energy_meV": [-37, 0, -1], "mean_distance_from_B_to_its_3_nearest_O_Å": [1.364, 1.365, 1.366], "mean_distance_from_an_empty_site_of_O_to_its_neighbours_Å": [1.919, 1.918, 1.942]}, "charge_-1": {"direction": ["[1 0 0]", null, "[1 1 0]"], "change_in_formation_energy_meV": [-74, 0, -1], "mean_distance_from_B_to_its_3_nearest_O_Å": [1.462, 1.462, 1.462], "mean_distance_from_an_empty_site_of_O_to_its_neighbours_Å": [1.23, 1.224, 1.227]}, "(+1/0)_between_different_centres_above_the_valence_band_eV": [4.727, 4.695, 4.693], "(0/-1)_above_the_valence_band_eV": [5.301, 5.337, 5.337]}}, "run_times": ["HSE06 relaxation and search for lower states of the perfect supercell, in the DFT code (144 atoms): 24 s on one H200.", "HSE06 relaxation and search for lower states, in the DFT code, 3 runs (143 atoms): 30 to 33 s each on one H200.", "HSE06 relaxations and searches for lower states under strain of the perfect supercell, in the DFT code, 2 runs (144 atoms): 36 to 37 s each on one H100.", "HSE06 relaxations and searches for lower states under strain of the perfect supercell, in the DFT code, 3 runs (144 atoms): 38 to 68 s each on one H200.", "HSE06 relaxations and searches for lower states under strain, in the DFT code, 3 runs (143 atoms): 126 to 146 s each on one H200.", "DD-r²SCAN relaxation and search for lower states of the perfect supercell, in the DFT code (144 atoms): 47 s on one H200.", "DD-r²SCAN relaxation and search for lower states, in the DFT code, 3 runs (143 atoms): 36 to 41 s each on one H200.", "r²SCAN relaxation and search for lower states of the perfect supercell, in the DFT code (144 atoms): 97 s on 8 vCPUs (AMD EPYC).", "r²SCAN relaxation and search for lower states, in the DFT code, 3 runs (143 atoms): 117 to 195 s each on 8 vCPUs (AMD EPYC)."]}